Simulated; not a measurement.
{"capacitor": "A film of polar (Pca2₁) Hf₀.₅Zr₀.₅O₂ (111), 6 cation planes thick, at the polar bulk's lattice, between Ir(111) electrodes, polarised upwards, with one O vacancy just above cation plane 5 (by its place in the cubic fluorite), on a site that is fourfold in the bulk", "model": "It's a periodic stack at 0 K, which starts as one domain with abrupt, coherent interfaces, though the search may move their outermost anions. One slab of the electrode joins the film's top to the next image's bottom, which shorts the capacitor. The cell's area is 45.3 Å², each plane has 4 of the film's cations, and the electrodes are strained onto it. The alloy is one ordered arrangement, with the same composition in every layer, so its gap can differ from a random alloy's. Unless a change is named, the film starts stoichiometric, with each face ending in a whole plane of O, one for each outermost cation. Its polar axis is at about 55° to its normal. Polarisation is counted from the cubic fluorite's, with every O kept between its two planes of cations.", "method": "Plane-wave PAW DFT in VASP 6.6.1 at 520 eV, with 4 irreducible k-points, Gaussian smearing of 0.15 eV and no spin. For each face the learned potential PET-MAD proposed structures, from a basin-hopping search of the registry and the outermost atoms' places, at one orientation of the electrode. Where it found several low ones, they were ranked by three DFT steps each, in a film of 4 cation planes whose middle was held as in the bulk. The whole stack's atoms and its third cell vector were then relaxed in r²SCAN+rVV10, with PET-MAD proposing the steps. Every other method is a single point on that structure. In that relaxed stack PET-MAD tried 2 anions to take. After three DFT steps its best starts had 0.00 eV, 0.19 eV and 0.04 eV (from the unrelaxed site) over the one that was relaxed in r²SCAN+rVV10, as a neutral cell. The defect repeats every 45 Å² (2.2×10¹⁴ cm⁻²), with its nearest image 7.1 Å away. A defect can trade electrons with the electrodes, and a charged one is then a sheet of charge, which can cost more than a dilute one would. The O goes to O₂ at 0 K, with no zero-point energy or correction of the molecule's binding. Where atoms took each other's sites, the defect is given where it ended. The emptied site is carried with the cation planes beside it. The bands' shifts are those of the electrostatic potential at the cations. A barrier is the distance from the Fermi level to the film's band edge, extrapolated to its outermost cations along the straight line of the electrostatic potential at its middle's atoms, whose slope is the field. In a polar (001) fluorite that line is fitted with a tail from each face, which falls to 31% a plane, so its field is the one that the middle would have without the faces' distortions. r²SCAN+rVV10's edges are those of a crystal that repeats the film's middle, on a Γ-centred mesh and without spin–orbit coupling. A layer's offset is null where it lacks a fifth or more of the bulk's anions.", "known_errors": "These energies have no measured values to be checked against. Faces of nearly the same energy can have very different barriers, and the search can miss a lower one. Between HfO₂, Hf₀.₅Zr₀.₅O₂ and ZrO₂ on one electrode, beyond the usual shift between those films, 30% of the barriers differed by over 0.25 eV (14% of their mean), and the worst by 2.5 eV, which can reverse the change on switching. So such a difference may come from the face that was found, and not from the film or electrode.", "numerical_checks": "The relaxation took 6 DFT points, and left a largest force of 0.021 eV/Å. A single point with spin ended with no moment over 0.05 µB.", "the_film's_bulk": {"lattice": "stress-free", "atoms_in_its_cell": 12, "that_cell's_r²SCAN+rVV10_edges_A": [5.245, 5.035, 5.057], "angles_deg": [90.0, 90.0, 90.0], "gaps_eV": {"r²SCAN+rVV10": 4.59, "PBEsol": 4.03, "LDA": 3.97, "RPBE": 4.14, "TASK": 5.33, "HSE06": 5.75}, "the_polar_phase's_r²SCAN+rVV10_polarisation_across_the_film_uC_per_cm2": 31.9, "its_PBEsol_optical_permittivity": 5.31}, "the_electrodes": {"crystal": "fcc Ir", "face": "Ir(111)", "r²SCAN+rVV10_bulk_a_b_c_A": [3.847, 3.847, 3.847], "principal_strains_to_fit_the_film_percent": [1.8, -0.8], "atomic_planes": 5, "atoms_in_its_first_plane": {"Ir": 7}}, "energy_to_make_it_eV": {"r²SCAN+rVV10": 5.76, "PBEsol": 5.32, "LDA": 5.86, "RPBE": 4.66, "the_methods_agree_in_sign": "yes", "PBEsol_on_a_finer_k-mesh": 5.32}, "without_the_defect": {"outcome": "It stays polar, with 106% of the bulk's polarisation across its middle.", "r²SCAN+rVV10_barriers_at_the_bottom_and_top_eV": {"for_electrons": [2.14, 2.28], "for_holes": [2.43, 2.29]}, "r²SCAN+rVV10_upward_field_MV_per_cm": 1.0}, "r²SCAN+rVV10_surroundings": {"the_emptied_site": {"height_above_the_bottom_cation_plane_A": 12.74, "its_nearest_atoms_before_A": "Zr 2.15; Zr 2.18; Hf 2.20; Hf 2.22; O 2.53; O 2.54; O 2.56; O 2.62", "and_after_A": "O 2.24; O 2.24; O 2.26; Hf 2.31; Zr 2.38; Zr 2.39; Hf 2.42; O 2.47"}, "electrons_that_the_electrode's_own_atoms_gain_at_the_bottom_and_top_by_Bader": [0.15, 0.5], "cation_planes_from_the_bottom": {"height_A": [0.0, 2.95, 5.9, 8.86, 11.79, 14.86], "cations'_offset_above_their_layer's_anions_A": [0.08, 0.14, 0.13, 0.15, 0.13, 0.47], "that_offset_in_the_bulk_A": [0.17, 0.17, 0.17, 0.17, 0.17, 0.17], "states_at_the_Fermi_level_per_eV_and_cation": [0.058, 0.0036, 0.00023, 0.00036, 0.0051, 0.093], "cations'_mean_Bader_charge_e": [2.6, 2.67, 2.67, 2.67, 2.64, 2.45], "that_offset_without_the_defect_A": [0.13, 0.18, 0.18, 0.18, 0.17, 0.24], "the_defect's_shift_of_the_bands_against_the_Fermi_level_eV": [-0.12, -0.29, -0.53, -0.79, -0.62, -0.3]}}, "r²SCAN+rVV10_structure": {"formula": "O47Hf12Zr12Ir35", "cell_A": [[-3.486, 6.227, 0.0], [-7.27, 0.0, 0.0], [-3.096, -1.294, 29.21]], "only_these_atoms_are_printed": "those within 4.5 Å of the defect", "the_emptied_site_x_y_z_A": [-1.51, 1.47, 12.74], "atoms_x_y_z_A": "Hf -8.65 3.37 9.01; O -3.16 2.14 9.41; O -6.68 3.27 9.79; O -0.37 0.61 10.73; O -4.27 3.92 10.77; O -2.92 0.21 11.14; O -8.78 3.18 11.28; O -5.15 1.30 11.39; Hf -3.34 2.24 11.56; Zr -6.82 2.34 11.69; Zr -8.31 5.40 11.93; Hf -4.79 5.40 12.00; O -6.56 4.30 12.47; O -10.12 5.32 12.78; O -4.02 2.98 13.27; O -6.79 1.96 13.68; O -4.19 0.07 13.72; O -5.04 5.88 14.05; O -8.55 3.71 14.39; Zr -3.22 4.40 14.78; Hf -5.00 1.59 14.78; Hf -6.83 4.74 14.83; Zr -1.06 1.53 15.07; O -3.05 2.04 15.35; O -6.44 0.23 15.36"}, "run_times": ["r²SCAN+rVV10 relaxation of the film's bulk crystal in VASP (12 atoms): 830 s on 32 vCPUs (AMD EPYC).", "r²SCAN+rVV10, PBEsol, LDA, RPBE, TASK band edges of the film's bulk crystal in VASP (12 atoms): 117 s on 32 vCPUs (AMD EPYC).", "HSE06 band edges of the film's bulk crystal in VASP (12 atoms): 3,415 s on 32 vCPUs (AMD EPYC).", "r²SCAN+rVV10 Berry phases and PBEsol optical permittivity of the film's bulk crystal in VASP (12 atoms): 938 s on 32 vCPUs (AMD EPYC).", "r²SCAN+rVV10 relaxation of an electrode's bulk crystal in VASP (4 atoms): 359 s on 16 vCPUs (AMD EPYC).", "r²SCAN+rVV10 relaxation and single points of a molecule in VASP (2 atoms): 313 s on 16 vCPUs (AMD EPYC).", "search for an interface's structure with the learned potential PET-MAD, 2 runs (71 atoms): 267 to 488 s each on 32 vCPUs (AMD EPYC, Intel Xeon).", "first relaxation of a capacitor with the learned potential PET-MAD, 5 runs (83 to 107 atoms): 11 to 18 s each on 8 vCPUs (AMD EPYC, Intel Xeon).", "r²SCAN+rVV10 relaxation of a capacitor in VASP, with steps from PET-MAD, 9 runs (83 to 107 atoms): 1,265 to 2,638 s each on 32 vCPUs (AMD EPYC, Intel Xeon).", "search for a defect's site with the learned potential PET-MAD (107 atoms): 95 s on 32 vCPUs (AMD EPYC).", "r²SCAN+rVV10 single point of a capacitor in VASP, with Bader charges by critic2, 2 runs (106 to 107 atoms): 960 to 1,060 s each on 32 vCPUs (AMD EPYC, Intel Xeon).", "PBEsol, LDA, RPBE single points of a capacitor in VASP, 2 runs (106 to 107 atoms): 667 to 1,065 s each on 32 vCPUs (AMD EPYC, Intel Xeon).", "PBEsol single point of a capacitor in VASP, 2 runs (106 to 107 atoms): 820 to 824 s each on 32 vCPUs (AMD EPYC, Intel Xeon).", "r²SCAN+rVV10 single point of a capacitor with spin in VASP, 2 runs (106 to 107 atoms): 1,402 to 2,044 s each on 32 vCPUs (AMD EPYC, Intel Xeon).", "TASK single point of a capacitor in VASP (107 atoms): 919 s on 32 vCPUs (AMD EPYC).", "r²SCAN+rVV10 band edges and Berry phase of a crystal that repeats the film's middle in VASP (12 atoms): 64 s on 32 vCPUs (Intel Xeon)."]}